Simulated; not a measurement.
{"property": "how strain changes a point defect's energies", "host": "4H-SiC", "formula": "SiC", "defect": "a vacancy of C paired with a vacancy of Si", "symbol": "v_C–v_Si", "method": "Plane-wave PAW DFT, in a supercell of 400 sites with one k-point at Γ, Gaussian smearing of 0.01 eV and no symmetry, at 0 K and without vibrations, dispersion or spin–orbit coupling. Each charge starts from its own lowest site, structure and spin, which a search of many sites, rebonded shapes and random moves had found in r²SCAN and HSE06, without strain and with an older build. HSE06 relaxed the atoms to 0.005 eV/Å without strain, and to 0.01 at each strain of the series. DD-r²SCAN and r²SCAN each moved the atoms again, without strain. Each method has its own lattice and elastic constants, and its cutoff's middle is 390 eV in HSE06, 450 eV in DD-r²SCAN and 450 eV in r²SCAN. DD-r²SCAN is a dielectric-dependent global hybrid on r²SCAN, whose 15.1% of exact exchange is the inverse of r²SCAN's optical permittivity. G₀W₀ gives only the slope of the host's gap, on r²SCAN's orbitals and lattice and among 6×6×2 k-points. Each relaxed cell was searched for lower electronic states, with an open shell's net spin held. A strained one starts from the unstrained structure and magnetic order, so another form may come lower under strain. Dipoles come from the stress less the perfect supercell's, averaged over the defect's own symmetry. Charged formation energies have Kumagai and Oba's correction, with r²SCAN's static permittivity and its slope in the strain. Their dipoles take the band edge's own slope, in place of the program's estimated offset.", "known_error": "Against measurements, and as a share of their mean size, HSE06 missed the volumes of 12 dopants in Si, Ge, GaAs and diamond by 20% on average, the pressure shifts of 16 levels in Si, Ge, GaAs and InP by 19%, and the traceless dipoles of 6 defects in Si and diamond by 26%, with every clear sign right. Most of those levels' shifts are largely the band's own. No other host was checked, and so no oxide or nitride.", "definitions": "Strain and stress are positive in tension. The conventional cell's a lies along x and its b in the plane of x and y, and tensors are listed as xx, yy, zz, yz, xz and xy. The elastic dipole is minus the formation energy's slope in the strain, with the atoms' chemical potentials fixed. The relaxation volume is that energy's slope in the pressure, where 1 Å³ is 6.24 meV/GPa. It's the crystal's change of volume at a fixed number of sites. An atom's listed neighbours are only its nearest, and may leave out bonds that are over about a tenth longer. So these volumes and the series leave out the new site that a vacancy's atom may take elsewhere, which its formation volume and enthalpy would include. A charged defect's values depend on where its electrons go, and have the Fermi level tied to the valence band's top unless they name the conduction band. Where a strain splits either edge, dipoles and slopes take its mean, while the series takes the highest valence state and the lowest conduction one. Under biaxial strain the crystal is a film on the named plane with a free face, and under uniaxial stress a bar along the named direction with free sides, both by linear elasticity. Slopes are for the printed orientation under each equivalent plane or direction. The series takes at each sign the one that lowers the energy most, as if the defect could turn. Each charge is oriented and turned by itself, so the difference of two charges' printed slopes needn't be a level's. The values hold only for the printed form and its copies under the host's symmetry. Any form on an unlike site or along an unlike bond (basal instead of along c, or the reverse) wasn't strained, though it can lie close in energy and have slopes of the other sign.", "notes": ["At the charge +1: Another spin lay close in the search, so the spin is uncertain.", "At the charge 0: Another spin lay close in the search, so the spin is uncertain.", "By the search it can also take the charge -3 and -2, at which it wasn't strained."], "host_crystal": {"space_group": "P6_3mc", "a_b_c_Å": {"HSE06": [3.073, 3.073, 10.056], "DD-r²SCAN": [3.069, 3.069, 10.048], "r²SCAN": [3.078, 3.078, 10.077]}, "volume_per_atom_Å3": {"HSE06": 10.28, "DD-r²SCAN": 10.25, "r²SCAN": 10.33}, "bulk_modulus_GPa": {"HSE06": 233, "DD-r²SCAN": 235, "r²SCAN": 227}, "elastic_constants_in_HSE06_GPa": {"C11": 528, "C12": 115, "C13": 58, "C33": 577, "C44": 171, "C66": 207}, "band_gap_eV": {"HSE06": 3.15, "DD-r²SCAN": 3.51, "r²SCAN": 2.61}, "gap_under_pressure_meV_per_GPa": {"HSE06": 2.4, "DD-r²SCAN": 3.0, "r²SCAN": 2.2, "G₀W₀": 4.4}, "dipole_to_add_per_unit_charge_for_the_conduction_band_in_HSE06_eV": [-2.6, -2.6, 6.7, 0.0, 0.0, 0.0]}, "states": [{"charge": 1, "net_spin_μB": 1, "structure_in_HSE06": {"point_group_within_0.04_Å": "m", "in_words": "A site of Si, which in the perfect crystal has 4 neighbours at a mean 1.89 Å, is empty, with 3 C at 2.06 to 2.08 Å from its middle. A site of C, which in the perfect crystal has 4 neighbours at a mean 1.88 Å, is empty, with 3 Si at 1.91 Å from its middle. The largest moments, in μB, are 0.56 on C, 0.56 on C and -0.51 on C.", "nearest_atoms_Å": ["Si 0.00 1.79 1.61", "Si -1.55 -0.89 1.61", "Si 1.55 -0.89 1.61", "C 0.00 1.94 -1.65", "C 1.70 -0.97 -1.65", "C -1.70 -0.97 -1.65"]}, "elastic_dipole_eV": {"HSE06": [0.0, -3.1, 5.1, 0.0, 0.0, 0.0], "DD-r²SCAN": [0.2, -2.8, 5.1, 0.0, 0.0, 0.0], "r²SCAN": [0.3, -3.1, 5.0, -0.1, 0.0, 0.0]}, "relaxation_volume_Å3": {"HSE06": 0.5, "DD-r²SCAN": 0.6, "r²SCAN": 0.5}, "relaxation_volume_with_the_Fermi_level_at_the_conduction_band_Å3": {"HSE06": 0.8, "DD-r²SCAN": 1.1, "r²SCAN": 0.9}, "slopes_of_the_formation_energy": {"meV_per_%_of_biaxial_strain": {"(0 0 1)": {"HSE06": 42, "DD-r²SCAN": 34, "r²SCAN": 37}}, "meV_per_%_of_strain_under_uniaxial_stress": {"[1 0 0]": {"HSE06": -3, "DD-r²SCAN": -4, "r²SCAN": -6}, "[1 1 0], [0 1 0]": {"HSE06": 26, "DD-r²SCAN": 23, "r²SCAN": 25}}}}, {"charge": 0, "net_spin_μB": 2, "structure_in_HSE06": {"point_group_within_0.04_Å": "m", "in_words": "A site of C, which in the perfect crystal has 4 neighbours at a mean 1.88 Å, is empty, with 3 Si at 1.89 to 1.92 Å from its middle. A site of Si, which in the perfect crystal has 4 neighbours at a mean 1.89 Å, is empty, with 3 C at 2.00 to 2.03 Å from its middle. The largest moments, in μB, are 0.45 on C, 0.42 on C and 0.42 on C.", "nearest_atoms_Å": ["Si -2.33 -0.42 0.30", "Si -0.80 2.23 0.30", "Si -0.80 0.46 -2.23", "C 0.79 -2.34 -0.34", "C 2.42 0.49 -0.34", "C 0.78 -0.45 2.34"]}, "elastic_dipole_eV": {"HSE06": [1.4, -3.2, -4.2, -1.5, 2.5, -3.9], "DD-r²SCAN": [1.6, -3.0, -3.9, -1.4, 2.5, -4.0], "r²SCAN": [1.7, -2.6, -3.5, -1.3, 2.3, -3.7]}, "relaxation_volume_Å3": {"HSE06": -1.4, "DD-r²SCAN": -1.2, "r²SCAN": -1.0}, "slopes_of_the_formation_energy": {"meV_per_%_of_biaxial_strain": {"(0 0 1)": {"HSE06": 10, "DD-r²SCAN": 7, "r²SCAN": 3}}, "meV_per_%_of_strain_under_uniaxial_stress": {"[1 0 0], [0 1 0]": {"HSE06": -24, "DD-r²SCAN": -25, "r²SCAN": -24}, "[1 1 0]": {"HSE06": 59, "DD-r²SCAN": 58, "r²SCAN": 52}}}}, {"charge": -1, "net_spin_μB": 1, "structure_in_HSE06": {"point_group_within_0.04_Å": "m", "in_words": "A site of Si, which in the perfect crystal has 4 neighbours at a mean 1.88 Å, is empty, with 3 C at 2.00 to 2.06 Å from its middle. A site of C, which in the perfect crystal has 4 neighbours at a mean 1.88 Å, is empty, with 3 Si at 1.89 Å from its middle. The largest moments, in μB, are 0.52 on C.", "nearest_atoms_Å": ["Si 0.00 1.77 1.59", "Si -1.55 -0.87 1.59", "Si 1.54 -0.87 1.59", "C 1.65 0.93 -1.60", "C -1.65 0.93 -1.61", "C 0.00 -1.94 -1.64"]}, "elastic_dipole_eV": {"HSE06": [-0.3, -7.9, 6.0, 1.2, 0.0, 0.0], "DD-r²SCAN": [0.1, -7.5, 6.1, 1.3, 0.0, 0.0], "r²SCAN": [0.4, -7.7, 5.8, 1.1, 0.0, 0.0]}, "relaxation_volume_Å3": {"HSE06": -0.5, "DD-r²SCAN": -0.3, "r²SCAN": -0.3}, "relaxation_volume_with_the_Fermi_level_at_the_conduction_band_Å3": {"HSE06": -0.9, "DD-r²SCAN": -0.7, "r²SCAN": -0.7}, "slopes_of_the_formation_energy": {"meV_per_%_of_biaxial_strain": {"(0 0 1)": {"HSE06": 93, "DD-r²SCAN": 85, "r²SCAN": 83}}, "meV_per_%_of_strain_under_uniaxial_stress": {"[1 0 0]": {"HSE06": -9, "DD-r²SCAN": -12, "r²SCAN": -15}, "[1 1 0], [0 1 0]": {"HSE06": 60, "DD-r²SCAN": 57, "r²SCAN": 58}}}}], "levels": [{"transition": "(+1/0)", "notes": ["These charges' lowest forms are different centres, on unlike sites, along unlike axes or with their parts exchanged. So this level and its shifts hold only if the defect can move from one to the other."], "above_the_valence_band_eV": {"HSE06": 1.11, "DD-r²SCAN": 1.31, "r²SCAN": 0.74}, "growth_of_its_distance_from_the_valence_band_meV_per_GPa": {"HSE06": -12, "DD-r²SCAN": -11, "r²SCAN": -10}, "growth_of_its_distance_from_the_conduction_band_meV_per_GPa": {"HSE06": 14, "DD-r²SCAN": 14, "r²SCAN": 12}}, {"transition": "(0/-1)", "notes": ["These charges' lowest forms are different centres, on unlike sites, along unlike axes or with their parts exchanged. So this level and its shifts hold only if the defect can move from one to the other."], "above_the_valence_band_eV": {"HSE06": 2.0, "DD-r²SCAN": 2.16, "r²SCAN": 1.61}, "growth_of_its_distance_from_the_valence_band_meV_per_GPa": {"HSE06": 6, "DD-r²SCAN": 6, "r²SCAN": 4}, "growth_of_its_distance_from_the_conduction_band_meV_per_GPa": {"HSE06": -3, "DD-r²SCAN": -3, "r²SCAN": -2}}], "agreement_of_the_methods": "Each of the defect's volumes and slopes has 3 methods. Of the 14 that aren't close to zero, they agree on every sign, and their range is a median 16% of the largest size. They agree on the order of the charges' volumes.", "series_in_HSE06": {"hydrostatic_pressure": {"volume_change_%": [-1.5, 0.0, 1.5], "pressure_GPa": [3.6, 0.0, -3.38], "band_gap_eV": [3.154, 3.146, 3.137], "charge_+1": {"change_in_formation_energy_meV": [0, 0, -21], "the_same_at_the_conduction_band_meV": [8, 0, -30], "mean_distance_from_an_empty_site_of_Si_to_its_neighbours_Å": [2.044, 2.073, 2.101], "mean_distance_from_an_empty_site_of_C_to_its_neighbours_Å": [1.887, 1.909, 1.931]}, "charge_0": {"change_in_formation_energy_meV": [-42, 0, 19], "mean_distance_from_an_empty_site_of_C_to_its_neighbours_Å": [1.877, 1.899, 1.921], "mean_distance_from_an_empty_site_of_Si_to_its_neighbours_Å": [1.983, 2.012, 2.04]}, "charge_-1": {"change_in_formation_energy_meV": [-24, 0, -1], "mean_distance_from_an_empty_site_of_Si_to_its_neighbours_Å": [1.993, 2.024, 2.054], "mean_distance_from_an_empty_site_of_C_to_its_neighbours_Å": [1.865, 1.888, 1.911]}, "(+1/0)_between_different_centres_above_the_valence_band_eV": [1.067, 1.109, 1.149], "(0/-1)_between_different_centres_above_the_valence_band_eV": [2.016, 1.997, 1.978]}, "biaxial_strain_on_(0 0 1)": {"strain_%": [-2.0, -1.0, 0.0, 1.0, 2.0], "stress_GPa": [-13.71, -6.58, 0.0, 6.06, 11.62], "volume_change_per_unit_strain": 1.8, "band_gap_eV": [2.986, 3.073, 3.146, 3.145, 3.042], "rise_of_the_valence_top_beyond_its_mean_slope_meV": [14, 3, 0, 62, 158], "charge_+1": {"change_in_formation_energy_meV": [-245, -80, 0, 61, 78], "the_same_at_the_conduction_band_meV": [-405, -153, 0, 60, -26], "mean_distance_from_an_empty_site_of_Si_to_its_neighbours_Å": [1.974, 2.025, 2.073, 2.119, 2.164], "mean_distance_from_an_empty_site_of_C_to_its_neighbours_Å": [1.846, 1.877, 1.909, 1.943, 1.979]}, "charge_0": {"change_in_formation_energy_meV": [-138, -39, 0, -17, -84], "mean_distance_from_an_empty_site_of_C_to_its_neighbours_Å": [1.854, 1.876, 1.899, 1.923, 1.946], "mean_distance_from_an_empty_site_of_Si_to_its_neighbours_Å": [1.951, 1.981, 2.012, 2.043, 2.072]}, "charge_-1": {"change_in_formation_energy_meV": [-363, -138, 0, -5, -116], "mean_distance_from_an_empty_site_of_Si_to_its_neighbours_Å": [1.937, 1.98, 2.024, 2.069, 2.114], "mean_distance_from_an_empty_site_of_C_to_its_neighbours_Å": [1.827, 1.856, 1.888, 1.921, 1.957]}, "(+1/0)_between_different_centres_above_the_valence_band_eV": [1.216, 1.15, 1.109, 1.032, 0.947], "(0/-1)_between_different_centres_above_the_valence_band_eV": [1.773, 1.899, 1.997, 2.009, 1.966]}, "uniaxial_stress_along_[1 0 0]_unless_another_is_named": {"strain_%": [-1.0, 0.0, 1.0], "stress_GPa": [-5.12, 0.0, 4.87], "volume_change_per_unit_strain": 0.71, "band_gap_eV": [3.04, 3.146, 3.068], "rise_of_the_valence_top_beyond_its_mean_slope_meV": [55, 0, 50], "charge_+1": {"direction": ["[1 1 0]", null, "[1 0 0]"], "change_in_formation_energy_meV": [7, 0, 29], "the_same_at_the_conduction_band_meV": [-99, 0, -49], "mean_distance_from_an_empty_site_of_Si_to_its_neighbours_Å": [2.053, 2.073, 2.089], "mean_distance_from_an_empty_site_of_C_to_its_neighbours_Å": [1.896, 1.909, 1.922]}, "charge_0": {"direction": ["[1 1 0]", null, "[1 0 0]"], "change_in_formation_energy_meV": [-78, 0, -31], "mean_distance_from_an_empty_site_of_C_to_its_neighbours_Å": [1.887, 1.899, 1.907], "mean_distance_from_an_empty_site_of_Si_to_its_neighbours_Å": [1.995, 2.012, 2.021]}, "charge_-1": {"direction": ["[1 1 0]", null, "[1 0 0]"], "change_in_formation_energy_meV": [-141, 0, -73], "mean_distance_from_an_empty_site_of_Si_to_its_neighbours_Å": [2.003, 2.024, 2.038], "mean_distance_from_an_empty_site_of_C_to_its_neighbours_Å": [1.875, 1.888, 1.9]}, "(+1/0)_between_different_centres_above_the_valence_band_eV": [1.023, 1.109, 1.049], "(0/-1)_between_different_centres_above_the_valence_band_eV": [1.935, 1.997, 1.955]}}, "run_times": ["HSE06 relaxation and search for lower states of the perfect supercell, in the DFT code (400 atoms): 36 s on one H200.", "HSE06 relaxation and search for lower states, in the DFT code, 3 runs (398 atoms): 33 to 46 s each on one H100.", "HSE06 relaxations and searches for lower states under strain of the perfect supercell, in the DFT code, 3 runs (400 atoms): 63 to 113 s each on one H200.", "HSE06 relaxations and searches for lower states under strain of the perfect supercell, in the DFT code (400 atoms): 61 s on one H100.", "HSE06 relaxations and searches for lower states under strain, in the DFT code, 3 runs (398 atoms): 188 to 212 s each on one H100.", "DD-r²SCAN relaxation and search for lower states of the perfect supercell, in the DFT code (400 atoms): 45 s on one H100.", "DD-r²SCAN relaxation and search for lower states, in the DFT code, 3 runs (398 atoms): 41 to 53 s each on one H100.", "r²SCAN relaxation and search for lower states of the perfect supercell, in the DFT code (400 atoms): 122 s on 16 vCPUs (AMD EPYC).", "r²SCAN relaxation and search for lower states, in the DFT code, 3 runs (398 atoms): 248 to 497 s each on 16 vCPUs (AMD EPYC 9755, Intel Xeon 6975P-C)."]}